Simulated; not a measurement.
{"material": "Pbca HfO₂(010) on F-43m GaP(110)", "family": "junctions of semiconductors and insulators", "design": {"substrate": "GaP", "film": "HfO2 Pbca", "fit": 1}, "method": "One abrupt interface between two stoichiometric slabs in vacuum, at 0 K, with the film strained to the substrate. Indices are on the axes of each space group's standard setting. Each crystal was relaxed beforehand in r²SCAN+rVV10 in VASP. The learned potential PET-MAD ranked its faces and endings, and with D3 chose the arrangement, and but for magnetic metals and some other magnets set the film's thinning and inner displacements and each slab's far face, which DFT holds as they are. r²SCAN+rVV10 in our DFT code (PAW, 480 eV, dipole correction) relaxed up to 6 Å on each side of the interface, and the same atoms of each slab alone, for up to three pairs of endings. The values are those of the pair with the highest work of separation less the cost of its two cuts, which is the potential's less what the bare slabs gain in DFT. Band edges are those of the unstrained bulk crystals in HSE06, plus any spin–orbit shift from r²SCAN in VASP, lined up by the atoms' potentials in each slab's middle, and followed to the interface along any field there.", "check_against_measurements": {"summary": "The valence offsets were compared with published measurements on 103 pairs, whatever face was measured, and the conduction offsets on 40, many of them derived from measured gaps. They were 0.91 and 0.93 eV off (root mean square). Half of the valence offsets were within 0.38 eV, but 19 missed by over 1 eV, and the worst by 3.9 eV. Sorted afterwards, those with a face that is said to be made neutral by a partly filled plane, or with a warning of a field, did no better than predicting no change, and those with a gap of over 6 eV were about 1.2 eV off. The work and the dipole are unchecked. About a fifth of the library was added after this comparison: most of its magnets, ordered alloys and semimetals, every crystal of over 24 atoms, and those with Pr, Nd or a noble gas.", "properties": {"valence offset": {"bar": "missed, with a mean error in a change of 0.92 eV, against a bar of 0.35 and 1.76 for predicting no change", "least_change_taken_as_resolved": "0.95 eV"}, "conduction offset": {"bar": "missed, with a mean error in a change of 0.70 eV, against a bar of 0.35 and 1.42 for predicting no change", "least_change_taken_as_resolved": "0.95 eV"}}}, "known_limit": "Our DFT code often warns that a k-mesh, which is shifted off Γ, lacks the crystal's symmetry. For 107 bulk crystals with that warning, the HSE06 gaps were within 0.1 eV of VASP's. Its effect on the slabs is untested.", "warnings": ["Nothing tests how far the two crystals would react in time, or whether this interface could be grown. Other faces, endings or oxygen contents can give very different values."], "substrate": {"formula": "GaP", "space_group": "F-43m", "lattice_lengths_A": [5.434, 5.434, 5.434], "face": "(110)", "cells_in_the_ending": 1, "outer_planes_before_relaxing": "GaP, GaP at 1.9 Å", "on_the_relaxed_bare_face": "each element's outermost atom lies at a depth of 0.0 Å for P and 0.6 Å for Ga", "hse06_gap_eV": 2.21, "r2scan_rvv10_gap_without_spin_orbit_coupling_eV": 1.79, "spin_orbit_coupling_included": true, "bare_ionisation_energy_eV": 5.75, "bare_electron_affinity_eV": 3.53}, "film": {"formula": "HfO2", "space_group": "Pbca", "lattice_lengths_A": [5.037, 9.968, 5.214], "face": "(010)", "cells_in_the_ending": 1, "outer_planes_before_relaxing": "O₂, Hf₂ at 0.9 Å, O₂ at 1.8 Å, O₂ at 2.3 Å", "on_the_relaxed_bare_face": "each element's outermost atom lies at a depth of 0.0 Å for O and 1.0 Å for Hf", "note": "The lattice lengths are the unstrained crystal's, and the bare levels the strained film's.", "hse06_gap_eV": 6.01, "r2scan_rvv10_gap_without_spin_orbit_coupling_eV": 4.88, "spin_orbit_coupling_included": true, "bare_ionisation_energy_eV": 8.77, "bare_electron_affinity_eV": 2.76}, "fit": "3 cells of HfO₂(010) on 4 of GaP(110), with [001] along [001], in 83.5 Å² and 224 atoms; the film is strained by +4.2% and +1.7% in the plane and −2.5% along its normal", "values": {"valence_offset_eV": -3.53, "conduction_offset_eV": 0.26, "work_of_separation_J_per_m2": 1.51, "shortest_distance_across_A": 1.93, "interface_dipole_eV": -0.52, "alignment": "straddling (type I), with the lower conduction edge in GaP and the higher valence edge in GaP"}, "standard_errors": {}, "definitions": {"valence_offset_eV": "The film's valence edge less the substrate's.", "conduction_offset_eV": "The film's conduction edge less the substrate's.", "work_of_separation_J_per_m2": "The energy to part the interface into two relaxed slabs, with the film still strained.", "shortest_distance_across_A": "The shortest distance between an atom of the substrate and one of the film.", "interface_dipole_eV": "How far joining raises the film's levels against the substrate's, from where a common vacuum level puts them."}, "search": ["the learned potential PET-MAD, with D3's dispersion, relaxed 32 placings, and has a work of separation of 1.49 J/m² for this one", "GaP ends, before relaxing and in one cell of its face, in GaP, GaP at 1.9 Å", "HfO₂ ends, before relaxing and in one cell of its face, in O₂, Hf₂ at 0.9 Å, O₂ at 1.8 Å, O₂ at 2.3 Å"], "other_endings": [], "bonding": "shortest distance across 1.93 Å (O–Ga, the film's atom first); contacts within 1.17 times their covalent radii and 0.7 Å of both atoms' shortest: O–Ga 4.8 per nm² at 1.93–1.95 Å, Hf–P 7.2 per nm² at 2.79–3.16 Å", "structure": {"cell_A": [[0.0, 5.434, 0.0], [-15.371, 0.0, 0.0], [0.0, 0.0, 51.2]], "symbols": "Ga P Ga P Ga P Ga P Ga P Ga P Ga P Ga P Ga P Ga P Ga P Ga P Ga P Ga P Ga P Ga P Ga P Ga P Ga P Ga P Ga P Ga P Ga P Ga P Ga P Ga P Ga P Ga P Ga P Ga P Ga P Ga P Ga P Ga P Ga P Ga P Ga P Ga P Ga P Ga P O O Hf Hf O O O O Hf Hf O O O O Hf Hf O O O O Hf Hf O O O O Hf Hf O O O O Hf Hf O O O O Hf Hf O O O O Hf Hf O O O O Hf Hf O O O O Hf Hf O O O O Hf Hf O O O O Hf Hf O O O O Hf Hf O O O O Hf Hf O O O O Hf Hf O O O O Hf Hf O O O O Hf Hf O O O O Hf Hf O O O O Hf Hf O O O O Hf Hf O O O O Hf Hf O O O O Hf Hf O O O O Hf Hf O O O O Hf Hf O O", "substrate_atoms": 80, "positions_from_the_learned_potential_A": [[-9.61, 2.34, 7.3], [-11.53, 1.2, 6.7], [-11.53, 0.0, 8.75], [-9.61, 4.08, 8.84], [-9.61, 2.7, 10.77], [-11.53, 1.34, 10.73], [-11.53, 0.0, 12.67], [-9.61, 4.08, 12.67], [-9.61, 2.72, 14.59], [-11.53, 1.36, 14.59], [-11.53, 0.0, 16.51], [-9.61, 4.08, 16.51], [-9.61, 2.72, 18.43], [-11.53, 1.36, 18.43], [-11.56, 5.39, 20.31], [-9.61, 4.07, 20.33], [-9.59, 2.61, 22.2], [-11.54, 1.33, 22.19], [-11.36, 5.25, 23.92], [-9.61, 3.73, 24.19], [-5.77, 2.34, 7.3], [-7.69, 1.2, 6.7], [-7.69, 0.0, 8.75], [-5.77, 4.08, 8.84], [-5.76, 2.7, 10.77], [-7.69, 1.34, 10.73], [-7.69, 0.0, 12.67], [-5.76, 4.08, 12.67], [-5.76, 2.72, 14.59], [-7.69, 1.36, 14.59], [-7.69, 0.0, 16.51], [-5.76, 4.08, 16.51], [-5.76, 2.72, 18.43], [-7.69, 1.36, 18.43], [-7.65, 5.39, 20.31], [-5.76, 4.03, 20.38], [-5.78, 2.73, 22.41], [-7.66, 1.31, 22.2], [-7.85, 5.25, 23.96], [-5.73, 4.05, 24.35], [-1.93, 2.34, 7.3], [-3.85, 1.2, 6.7], [-3.84, 0.0, 8.75], [-1.92, 4.08, 8.84], [-1.92, 2.7, 10.77], [-3.84, 1.34, 10.73], [-3.84, 0.0, 12.67], [-1.92, 4.08, 12.67], [-1.92, 2.72, 14.59], [-3.84, 1.36, 14.59], [-3.84, 0.0, 16.51], [-1.92, 4.08, 16.51], [-1.92, 2.72, 18.43], [-3.84, 1.36, 18.43], [-3.85, 5.43, 20.35], [-1.92, 4.09, 20.36], [-1.93, 2.74, 22.33], [-3.86, 1.41, 22.21], [-3.82, 5.4, 24.02], [-1.92, 4.01, 24.27], [-13.46, 2.34, 7.3], [-0.01, 1.2, 6.7], [-0.0, 0.0, 8.75], [-13.45, 4.08, 8.84], [-13.45, 2.7, 10.77], [-0.0, 1.34, 10.73], [0.0, 0.0, 12.67], [-13.45, 4.08, 12.67], [-13.45, 2.72, 14.59], [0.0, 1.36, 14.59], [0.0, 0.0, 16.51], [-13.45, 4.08, 16.51], [-13.45, 2.72, 18.43], [0.0, 1.36, 18.43], [-15.36, 0.01, 20.36], [-13.46, 4.04, 20.39], [-13.43, 2.75, 22.43], [-15.36, 1.43, 22.22], [-0.04, 5.41, 24.01], [-13.46, 4.12, 24.34], [-13.11, 4.27, 44.5], [-10.55, 3.43, 44.5], [-12.16, 2.88, 43.48], [-9.6, 4.82, 43.48], [-10.91, 1.0, 42.74], [-8.34, 1.27, 42.74], [-10.99, 3.87, 42.08], [-13.55, 3.84, 42.08], [-9.68, 2.23, 41.31], [-12.24, 0.04, 41.31], [-9.05, 0.47, 40.39], [-11.61, 1.8, 40.39], [-11.64, 4.55, 39.57], [-9.08, 3.16, 39.57], [-12.26, 2.7, 38.66], [-9.7, 5.0, 38.66], [-13.5, 1.06, 37.79], [-10.94, 1.21, 37.79], [-8.39, 3.93, 37.31], [-10.95, 3.77, 37.31], [-9.63, 2.28, 36.44], [-12.19, 5.42, 36.44], [-10.27, 0.46, 35.52], [-12.83, 1.81, 35.52], [-12.83, 4.53, 34.72], [-10.27, 3.17, 34.72], [-12.2, 2.7, 33.8], [-9.64, 5.0, 33.8], [-10.96, 1.05, 32.93], [-8.39, 1.22, 32.93], [-10.94, 3.93, 32.45], [-13.5, 3.77, 32.45], [-9.7, 2.28, 31.59], [-12.26, 5.42, 31.59], [-9.05, 0.47, 30.58], [-11.61, 1.79, 30.62], [-11.61, 4.51, 29.82], [-9.06, 3.2, 29.85], [-12.25, 2.72, 28.92], [-9.72, 4.95, 28.89], [-13.56, 1.14, 28.15], [-10.97, 1.09, 27.99], [-8.41, 3.94, 27.51], [-10.98, 3.66, 27.45], [-9.7, 2.09, 26.52], [-12.35, 0.04, 26.76], [-10.9, 0.81, 25.51], [-13.36, 1.35, 25.7], [-2.86, 4.27, 44.5], [-0.3, 3.43, 44.5], [-1.92, 2.88, 43.48], [-14.73, 4.82, 43.48], [-0.66, 1.0, 42.74], [-13.47, 1.27, 42.74], [-0.74, 3.87, 42.08], [-3.31, 3.84, 42.08], [-14.81, 2.23, 41.31], [-2.0, 0.04, 41.31], [-14.18, 0.47, 40.39], [-1.37, 1.8, 40.39], [-1.39, 4.55, 39.57], [-14.2, 3.16, 39.57], [-2.01, 2.7, 38.66], [-14.82, 5.0, 38.66], [-3.25, 1.06, 37.79], [-0.69, 1.21, 37.79], [-13.51, 3.93, 37.31], [-0.71, 3.77, 37.31], [-14.76, 2.28, 36.44], [-1.95, 5.42, 36.44], [-0.02, 0.46, 35.52], [-2.58, 1.81, 35.52], [-2.58, 4.53, 34.72], [-0.02, 3.17, 34.72], [-1.95, 2.7, 33.8], [-14.76, 5.0, 33.8], [-0.71, 1.05, 32.93], [-13.52, 1.22, 32.93], [-0.7, 3.93, 32.45], [-3.26, 3.77, 32.45], [-14.83, 2.28, 31.59], [-2.02, 5.42, 31.59], [-14.19, 0.45, 30.67], [-1.37, 1.8, 30.61], [-1.39, 4.51, 29.84], [-14.18, 3.19, 29.87], [-2.03, 2.71, 28.92], [-14.87, 4.97, 28.99], [-3.27, 1.17, 28.01], [-0.72, 1.13, 28.03], [-13.56, 3.95, 27.6], [-0.74, 3.77, 27.5], [-14.76, 2.22, 26.72], [-1.99, 0.02, 26.69], [-0.53, 0.99, 25.56], [-3.31, 1.06, 25.53], [-7.99, 4.27, 44.5], [-5.43, 3.43, 44.5], [-7.04, 2.88, 43.48], [-4.48, 4.82, 43.48], [-5.78, 1.0, 42.74], [-3.22, 1.27, 42.74], [-5.87, 3.87, 42.08], [-8.43, 3.84, 42.08], [-4.56, 2.23, 41.31], [-7.12, 0.04, 41.31], [-3.93, 0.47, 40.39], [-6.49, 1.8, 40.39], [-6.52, 4.55, 39.57], [-3.96, 3.16, 39.57], [-7.14, 2.7, 38.66], [-4.58, 5.0, 38.66], [-8.38, 1.06, 37.79], [-5.82, 1.21, 37.79], [-3.27, 3.93, 37.31], [-5.83, 3.77, 37.31], [-4.51, 2.28, 36.44], [-7.07, 5.42, 36.44], [-5.14, 0.46, 35.52], [-7.71, 1.81, 35.52], [-7.7, 4.53, 34.72], [-5.14, 3.17, 34.72], [-7.07, 2.7, 33.8], [-4.51, 5.0, 33.8], [-5.83, 1.05, 32.93], [-3.27, 1.22, 32.93], [-5.82, 3.93, 32.45], [-8.38, 3.77, 32.45], [-4.58, 2.28, 31.59], [-7.14, 5.42, 31.59], [-3.92, 0.48, 30.63], [-6.51, 1.83, 30.66], [-6.49, 4.53, 29.85], [-3.92, 3.19, 29.85], [-7.17, 2.74, 28.96], [-4.55, 4.98, 28.95], [-8.4, 1.18, 27.99], [-5.8, 1.16, 28.15], [-3.3, 3.98, 27.5], [-5.85, 3.77, 27.59], [-4.62, 2.22, 26.66], [-7.03, 0.04, 26.83], [-5.87, 1.18, 25.67], [-8.34, 0.87, 25.51]], "relaxed_positions_A": [[-9.61, 2.34, 7.3], [-11.53, 1.2, 6.7], [-11.53, 0.0, 8.75], [-9.61, 4.08, 8.84], [-9.61, 2.7, 10.77], [-11.53, 1.34, 10.73], [-11.53, 0.0, 12.67], [-9.61, 4.08, 12.67], [-9.61, 2.72, 14.59], [-11.53, 1.36, 14.59], [-11.53, 0.0, 16.51], [-9.61, 4.08, 16.51], [-9.61, 2.72, 18.43], [-11.53, 1.36, 18.43], [-11.56, 5.4, 20.31], [-9.61, 4.06, 20.36], [-9.6, 2.6, 22.22], [-11.56, 1.32, 22.22], [-11.39, 5.24, 23.95], [-9.61, 3.75, 24.23], [-5.77, 2.34, 7.3], [-7.69, 1.2, 6.7], [-7.69, 0.0, 8.75], [-5.77, 4.08, 8.84], [-5.76, 2.7, 10.77], [-7.69, 1.34, 10.73], [-7.69, 0.0, 12.67], [-5.76, 4.08, 12.67], [-5.76, 2.72, 14.59], [-7.69, 1.36, 14.59], [-7.69, 0.0, 16.51], [-5.76, 4.08, 16.51], [-5.76, 2.72, 18.43], [-7.69, 1.36, 18.43], [-7.66, 5.39, 20.31], [-5.76, 4.04, 20.39], [-5.77, 2.74, 22.41], [-7.66, 1.3, 22.22], [-7.82, 5.25, 23.99], [-5.7, 4.05, 24.4], [-1.93, 2.34, 7.3], [-3.85, 1.2, 6.7], [-3.84, 0.0, 8.75], [-1.92, 4.08, 8.84], [-1.92, 2.7, 10.77], [-3.84, 1.34, 10.73], [-3.84, 0.0, 12.67], [-1.92, 4.08, 12.67], [-1.92, 2.72, 14.59], [-3.84, 1.36, 14.59], [-3.84, 0.0, 16.51], [-1.92, 4.08, 16.51], [-1.92, 2.72, 18.43], [-3.84, 1.36, 18.43], [-3.86, 5.43, 20.34], [-1.92, 4.1, 20.37], [-1.93, 2.74, 22.31], [-3.85, 1.41, 22.22], [-3.8, 5.41, 24.02], [-1.93, 3.99, 24.3], [-13.46, 2.34, 7.3], [-0.01, 1.2, 6.7], [-0.0, 0.0, 8.75], [-13.45, 4.08, 8.84], [-13.45, 2.7, 10.77], [-0.0, 1.34, 10.73], [0.0, 0.0, 12.67], [-13.45, 4.08, 12.67], [-13.45, 2.72, 14.59], [0.0, 1.36, 14.59], [0.0, 0.0, 16.51], [-13.45, 4.08, 16.51], [-13.45, 2.72, 18.43], [0.0, 1.36, 18.43], [-15.36, 0.01, 20.35], [-13.46, 4.04, 20.4], [-13.44, 2.75, 22.42], [-15.37, 1.43, 22.22], [-0.06, 5.41, 24.01], [-13.51, 4.1, 24.4], [-13.11, 4.34, 44.48], [-10.55, 3.5, 44.48], [-12.16, 2.95, 43.46], [-9.6, 4.89, 43.46], [-10.91, 1.06, 42.72], [-8.34, 1.34, 42.72], [-10.99, 3.93, 42.06], [-13.55, 3.9, 42.06], [-9.68, 2.3, 41.29], [-12.24, 0.11, 41.29], [-9.05, 0.54, 40.37], [-11.61, 1.87, 40.37], [-11.64, 4.61, 39.55], [-9.08, 3.23, 39.55], [-12.26, 2.77, 38.64], [-9.7, 5.07, 38.64], [-13.5, 1.12, 37.77], [-10.94, 1.28, 37.77], [-8.39, 4.0, 37.29], [-10.95, 3.84, 37.29], [-9.63, 2.35, 36.42], [-12.19, 5.49, 36.43], [-10.26, 0.52, 35.51], [-12.83, 1.88, 35.5], [-12.82, 4.6, 34.7], [-10.26, 3.24, 34.7], [-12.2, 2.77, 33.78], [-9.63, 5.07, 33.78], [-10.95, 1.12, 32.92], [-8.39, 1.28, 32.92], [-10.94, 4.0, 32.44], [-13.5, 3.84, 32.44], [-9.7, 2.35, 31.57], [-12.26, 5.49, 31.57], [-9.06, 0.52, 30.6], [-11.62, 1.87, 30.63], [-11.62, 4.58, 29.83], [-9.07, 3.25, 29.86], [-12.25, 2.78, 28.91], [-9.71, 5.01, 28.89], [-13.55, 1.21, 28.16], [-10.96, 1.16, 28.02], [-8.39, 4.0, 27.53], [-10.97, 3.73, 27.48], [-9.69, 2.11, 26.48], [-12.34, 0.1, 26.8], [-10.9, 0.84, 25.53], [-13.34, 1.35, 25.7], [-2.86, 4.34, 44.48], [-0.3, 3.5, 44.48], [-1.91, 2.95, 43.46], [-14.72, 4.89, 43.46], [-0.66, 1.06, 42.72], [-13.47, 1.34, 42.72], [-0.74, 3.93, 42.06], [-3.3, 3.9, 42.06], [-14.8, 2.3, 41.29], [-1.99, 0.11, 41.29], [-14.17, 0.54, 40.37], [-1.36, 1.87, 40.37], [-1.39, 4.61, 39.55], [-14.2, 3.23, 39.55], [-2.01, 2.77, 38.64], [-14.82, 5.07, 38.64], [-3.25, 1.12, 37.77], [-0.69, 1.28, 37.77], [-13.51, 4.0, 37.29], [-0.7, 3.84, 37.29], [-14.75, 2.35, 36.42], [-1.95, 5.49, 36.43], [-0.02, 0.52, 35.51], [-2.58, 1.88, 35.5], [-2.58, 4.6, 34.7], [-0.02, 3.24, 34.7], [-1.95, 2.77, 33.78], [-14.76, 5.07, 33.78], [-0.71, 1.12, 32.92], [-13.52, 1.28, 32.92], [-0.69, 4.0, 32.44], [-3.26, 3.84, 32.44], [-14.82, 2.35, 31.57], [-2.01, 5.49, 31.57], [-14.2, 0.51, 30.67], [-1.38, 1.87, 30.62], [-1.4, 4.59, 29.84], [-14.19, 3.26, 29.88], [-2.02, 2.78, 28.89], [-14.87, 5.05, 28.96], [-3.25, 1.24, 28.02], [-0.71, 1.22, 28.03], [-13.55, 4.02, 27.62], [-0.72, 3.85, 27.52], [-14.74, 2.29, 26.65], [-1.98, 0.1, 26.69], [-0.53, 1.03, 25.56], [-3.31, 1.1, 25.53], [-7.99, 4.34, 44.48], [-5.42, 3.5, 44.48], [-7.04, 2.95, 43.46], [-4.48, 4.89, 43.46], [-5.78, 1.06, 42.72], [-3.22, 1.34, 42.72], [-5.87, 3.93, 42.06], [-8.43, 3.9, 42.06], [-4.56, 2.3, 41.29], [-7.12, 0.11, 41.29], [-3.93, 0.54, 40.37], [-6.49, 1.87, 40.37], [-6.52, 4.61, 39.55], [-3.95, 3.23, 39.55], [-7.13, 2.77, 38.64], [-4.57, 5.07, 38.64], [-8.38, 1.12, 37.77], [-5.82, 1.28, 37.77], [-3.27, 4.0, 37.29], [-5.83, 3.84, 37.29], [-4.51, 2.35, 36.42], [-7.07, 5.49, 36.43], [-5.14, 0.52, 35.51], [-7.7, 1.88, 35.5], [-7.7, 4.6, 34.7], [-5.14, 3.24, 34.7], [-7.07, 2.77, 33.78], [-4.51, 5.07, 33.78], [-5.83, 1.12, 32.92], [-3.27, 1.28, 32.92], [-5.82, 4.0, 32.44], [-8.38, 3.84, 32.44], [-4.58, 2.35, 31.57], [-7.14, 5.49, 31.57], [-3.93, 0.53, 30.64], [-6.52, 1.9, 30.67], [-6.5, 4.61, 29.85], [-3.92, 3.25, 29.86], [-7.16, 2.8, 28.94], [-4.54, 5.05, 28.94], [-8.39, 1.24, 28.01], [-5.79, 1.23, 28.16], [-3.28, 4.05, 27.53], [-5.83, 3.83, 27.6], [-4.62, 2.29, 26.61], [-7.03, 0.1, 26.85], [-5.86, 1.2, 25.68], [-8.34, 0.91, 25.52]], "largest_force_eV_per_A": 0.056}, "notes_on_the_results": {"warnings": ["In the slab of HfO₂, the elements' potentials have shifted from the bulk's by amounts that differ by 0.28 eV, and their mean places its edges."]}, "run_times": ["structure search with the learned potential PET-MAD and D3 (224 atoms): 454 s on 16 vCPUs (AMD EPYC).", "r²SCAN+rVV10 potentials and edges of a bulk crystal in our DFT code, 2 runs (2 to 24 atoms): 3 to 12 s each on 16 vCPUs (AMD EPYC, Intel Xeon).", "HSE06 band edges of a bulk crystal in our DFT code (2 atoms): 8 s on 16 vCPUs (Intel Xeon).", "HSE06 band edges of a bulk crystal in our DFT code (24 atoms): 25 s on 60 vCPUs (AMD EPYC).", "r²SCAN+rVV10 relaxation of a slab in our DFT code, 3 runs (80 to 224 atoms): 32 to 1,634 s each on 16 vCPUs (AMD EPYC).", "r²SCAN+rVV10 single point of a slab in our DFT code, 3 runs (80 to 224 atoms): 31 to 313 s each on 16 vCPUs (AMD EPYC, Intel Xeon)."]}